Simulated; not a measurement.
{"formula": "Hf3Nb2Ge3", "space_group": "P6_3/mcm", "property": "orbital make-up of the electronic states", "method": {"name": "r²SCAN, with Löwdin's projections of the states", "program": "our DFT code", "known_error": "In our tests on 61 crystals, our DFT code and VASP agreed within 0.05 eV on a centre and 1 point on a share nine times in ten, but another choice of orbitals often changes a share by 10 to 60% of itself, and typically moves a centre by 0.1 eV, or by 0.3 for an early metal's d and 0.7 for a metal's p."}, "notes": ["Our DFT code projects the states on free atoms' orbitals, made orthogonal by Löwdin's method, and our own script averages over energy, so counts and shares are approximate.", "A shell's centre is the mean energy of the middle 80% of its filled states, over all its element's atoms, and its marks are the means around their 10% and 90% points. Its count includes its share of the bonds, so a formally empty shell has one too.", "Energies are from the Fermi level, and states are counted down to −17 eV. A shell may have gaps between its marks, so its centre is a mean and needn't be a level. Weight in a distant band can pull a mark far out, and the centre too.", "Densities of states are of both spins, and are converged to about 5%, except beside narrow peaks and in dips. Those at the Fermi level are averaged over about 0.1 eV, so beside a steep edge they take in its tail.", "The rest of the states lies in shells that aren't named, such as most elements' outer s, or in no orbital, as between the atoms. Most metals' empty p shells aren't projected on, so their neighbours' counts and shares take in part of that weight.", "These states are calculated without spin–orbit coupling, which would split Hf 5d."], "structure": {"cell": {"a": 7.873, "c": 5.397}, "sites": [["Hf", "6g", 0.2554, 0, 0.25], ["Nb", "4d", "1/3", "2/3", 0], ["Ge", "6g", 0.6101, 0, 0.25]], "relaxed_in": "r²SCAN", "starting_structure": "a guess, made by putting other elements into a known structure and scaling its cell"}, "values": {"filled_shells": {"Hf 5d": {"electrons_per_atom": 3.1, "centre_eV": -2.45, "lower_mark_eV": -6.7, "upper_mark_eV": -0.7}, "Nb 4d": {"electrons_per_atom": 4.3, "centre_eV": -2.5, "lower_mark_eV": -6.1, "upper_mark_eV": -0.7}, "Ge 4s": {"electrons_per_atom": 1.2, "centre_eV": -9.64, "lower_mark_eV": -10.8, "upper_mark_eV": -6.4}, "Ge 4p": {"electrons_per_atom": 3.0, "centre_eV": -3.57, "lower_mark_eV": -5.8, "upper_mark_eV": -1.9}}, "states_at_the_fermi_level_per_eV_per_atom": 0.54, "mean_states_per_eV_per_atom_in_ranges_from_the_fermi_level": {"−1.5 to 0 eV": 0.47, "−0.3 to 0 eV": 0.44, "0 to 0.3 eV": 0.56, "0 to 1.5 eV": 0.59}, "shares_at_the_fermi_level_percent": {"Hf 5d": 48, "Nb 4d": 41, "Ge 4p": 5, "Ge 4s": 1, "the rest": 6}, "states_at_the_fermi_level_per_eV_per_atom_of_its_element": {"Hf 5d": 0.69, "Nb 4d": 0.88, "Ge 4s": 0.014, "Ge 4p": 0.065}}, "ground_state": {"method": "r²SCAN", "program": "our DFT code", "energy_above_hull_meV_per_atom": 0, "magnetic_order": "none"}, "notes_on_the_results": {"notes": ["Within 1.5 eV of the Fermi level the density of states, per eV and atom and averaged over about 0.1 eV, is highest (1.02) at the lower end of that range. Within 1.5 eV of the Fermi level it is lowest (0.26) at −0.80 eV."]}, "run_times": {"this_property": ["Our DFT code, r²SCAN single point with density of states (16 atoms, 175 k-points, 1,200-point k-mesh for the density of states): 31 s on 16 vCPUs (AMD EPYC)."]}}